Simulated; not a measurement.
{"series": "Adsorption of the methylchlorosilanes on bare bixbyite In₂O₃(111)", "what_changes": "the number of Cl", "about": "These values are gathered from the members' own records, and the series may have further members that aren't given here. A pair of members is compared in the methods that have both. The methods disagree on it if two put it in opposite orders, each by more than any stated margin, and it's otherwise too close to tell if one is within that margin. Signs are counted likewise. A percentage is null where the mean size is within the margin. Agreement between methods doesn't show that they're right.", "quantities": [{"quantity": "adsorption energy, in eV", "methods_and_checks": ["Plane-wave PAW DFT, with one adsorbate in a periodic slab's cell. A learned potential proposed the poses, r²SCAN+rVV10 relaxed the best, and the other functionals took its lowest structure, which they relaxed again on metals and left as it was elsewhere, so another form may be lower in them. Each value is for the lowest structure found in which the adsorbate stays whole, counted from the clean slab and the free adsorbate, and is negative for binding. A member that reacted in every start, or in effect in its lowest structure, is missing. Reactions weren't searched for and no barrier was calculated, so a member with no remark on a lower product may be only metastable too. Members can also differ in their cell, as each one's coverage shows, and unlike surfaces in their slab's thickness and in how fully they're ended."], "members": [{"member": "SiMe4", "note": "0.6 per nm²; no bond to the surface; its class is unchecked against measurements; its own record has a doubt", "r²SCAN+rVV10": -0.73, "rev-vdW-DF2": -0.54, "RPBE-D3": -0.61, "HSE06-D3": -0.81, "ωB97M-V": -0.75}, {"member": "SiMe3Cl", "note": "0.6 per nm²; Cl partly bonded to the surface's In at 2.94 Å; the search also met a lower product of a reaction, at -2.99 eV in r²SCAN+rVV10; its class is unchecked against measurements", "r²SCAN+rVV10": -1.0, "rev-vdW-DF2": -0.84, "RPBE-D3": -0.83, "HSE06-D3": -1.06, "ωB97M-V": -1.04}, {"member": "SiCl4", "note": "0.6 per nm²; Cl partly bonded to the surface's In at 3.10 Å; the search also met a lower product of a reaction, at -3.28 eV in r²SCAN+rVV10; its class is unchecked against measurements", "r²SCAN+rVV10": -0.73, "rev-vdW-DF2": -0.53, "RPBE-D3": -0.54, "HSE06-D3": -0.84, "ωB97M-V": -0.77}], "agreement": {"margin": 0.05, "all methods": {"on_each_member's_sign": {"agree": 3, "disagree": 0}, "on_each_pair's_order": {"agree": 2, "disagree": 0, "too_close_to_tell": 1}}, "rev-vdW-DF2 against r²SCAN+rVV10": {"on_each_member's_sign": {"agree": 3, "disagree": 0}, "on_each_pair's_order": {"agree": 2, "disagree": 0, "too_close_to_tell": 1}, "mean_difference": 0.183, "mean_absolute_difference_as_percent_of_the_mean_size": 22.4, "mean_absolute_difference_in_changes_between_members_as_percent_of_their_mean_size": 14.8}, "RPBE-D3 against r²SCAN+rVV10": {"on_each_member's_sign": {"agree": 3, "disagree": 0}, "on_each_pair's_order": {"agree": 2, "disagree": 0, "too_close_to_tell": 1}, "mean_difference": 0.16, "mean_absolute_difference_as_percent_of_the_mean_size": 19.5, "mean_absolute_difference_in_changes_between_members_as_percent_of_their_mean_size": 25.9}, "HSE06-D3 against r²SCAN+rVV10": {"on_each_member's_sign": {"agree": 3, "disagree": 0}, "on_each_pair's_order": {"agree": 2, "disagree": 0, "too_close_to_tell": 1}, "mean_difference": -0.0833, "mean_absolute_difference_as_percent_of_the_mean_size": 10.2, "mean_absolute_difference_in_changes_between_members_as_percent_of_their_mean_size": 18.5}, "ωB97M-V against r²SCAN+rVV10": {"on_each_member's_sign": {"agree": 3, "disagree": 0}, "on_each_pair's_order": {"agree": 2, "disagree": 0, "too_close_to_tell": 1}, "mean_difference": -0.0333, "mean_absolute_difference_as_percent_of_the_mean_size": 4.1, "mean_absolute_difference_in_changes_between_members_as_percent_of_their_mean_size": 7.4}}}]}